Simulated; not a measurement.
{"material": "amorphous As₂₉Ga₈Si₅Se₅₈", "family": "chalcogenide glasses", "design": {"Ge": 0, "As": 29, "Sb": 0, "Si": 5, "Ga": 8, "chalcogens": {"Se": 100}}, "nominal_atomic_percent": {"As": 29, "Ga": 8, "Si": 5, "Se": 58.0}, "method": "One small cell of this glass, which a learned potential quenched from the melt. r²SCAN-D3 in the DFT code relaxed the atoms without spin, in a cell whose volume the potential had set, and HSE06 was run on the result. A gap lies between a cell's highest filled and lowest empty levels at Γ. The gap without tail states leaves about four orbitals per hundred atoms out of each band. The formation energy is from the elements' crystals, with no correction. The quench is many orders of magnitude faster than any real melt's, and the glass has no hydrogen or pores, so a deposited film may be denser or lighter. This composition may crystallise or unmix when it is really melted. In tests r²SCAN-D3 lowered the potential's resting cells by 20 to 75 meV/atom, so the potential's structures are approximate.", "check_against_measurements": "None of these values has been checked against measurements.", "atoms_in_the_cell": {"As": 24, "Ga": 6, "Se": 47, "Si": 4}, "shows_crystalline_order": false, "formation_energy_ev_per_atom": -0.178, "r2scan_gap_ev": 1.265, "r2scan_gap_without_tail_states_ev": 1.742, "hse06_gap_ev": 1.737, "hse06_gap_without_tail_states_ev": 2.246, "relaxation": {"converged": true, "steps": 13, "energy_change_ev": -1.889, "largest_force_left_ev_per_angstrom": 0.055}, "structure_from_the_learned_potential": {"cubic_cell_side_angstrom": 13.396, "positions_angstrom": {"As": [[2.954, 3.2, 4.242], [6.348, 10.144, 10.629], [1.756, 2.037, 1.295], [11.094, 9.821, 12.008], [12.642, 13.185, 3.014], [11.041, 9.846, 2.058], [5.921, 4.665, 3.396], [1.772, 7.499, 4.472], [11.102, 3.877, 6.681], [5.458, 3.648, 6.566], [10.828, 3.714, 11.322], [5.227, 9.778, 5.988], [12.261, 4.427, 13.213], [11.998, 0.263, 5.383], [2.142, 9.588, 8.193], [5.308, 2.462, 4.38], [1.892, 4.917, 11.966], [4.146, 3.215, 9.847], [9.806, 11.762, 11.129], [0.784, 0.823, 8.146], [2.009, 8.741, 11.43], [4.044, 12.783, 1.675], [8.001, 11.064, 7.801], [11.498, 12.057, 9.284]], "Ga": [[8.842, 2.388, 8.39], [8.276, 12.088, 1.275], [8.596, 4.571, 1.053], [6.992, 4.65, 10.881], [5.317, 7.971, 9.793], [8.064, 1.585, 12.555]], "Se": [[12.457, 10.811, 0.311], [10.138, 7.127, 5.061], [4.054, 8.185, 7.525], [7.117, 12.262, 3.397], [1.249, 7.7, 9.362], [13.275, 13.368, 10.247], [7.111, 2.769, 1.004], [6.708, 6.157, 9.085], [10.434, 4.243, 2.607], [11.663, 7.562, 1.585], [1.896, 13.142, 0.59], [7.986, 6.715, 2.026], [0.352, 12.436, 6.549], [12.508, 5.65, 7.605], [10.326, 11.912, 5.408], [3.135, 0.228, 8.409], [5.145, 8.532, 3.904], [7.658, 0.939, 6.887], [7.409, 9.028, 6.649], [0.035, 8.769, 5.641], [6.184, 5.719, 5.552], [8.637, 1.854, 4.95], [3.075, 4.074, 6.502], [3.594, 5.103, 2.877], [2.003, 4.313, 9.642], [3.255, 11.871, 3.786], [1.751, 8.621, 2.333], [13.107, 2.08, 2.588], [11.208, 2.073, 8.31], [3.956, 7.393, 11.762], [4.52, 10.577, 0.794], [0.232, 5.64, 4.06], [8.677, 9.824, 9.904], [8.945, 9.819, 0.892], [12.433, 9.941, 9.984], [4.916, 4.054, 11.961], [2.948, 10.625, 10.255], [5.916, 11.671, 8.831], [7.067, 12.827, 12.776], [10.458, 1.611, 12.388], [7.319, 2.254, 10.255], [9.026, 4.624, 7.585], [0.62, 2.771, 12.535], [3.492, 0.993, 10.588], [9.082, 5.311, 12.106], [13.21, 6.161, 11.866], [10.224, 0.133, 2.052]], "Si": [[12.35, 6.759, 5.589], [9.06, 13.204, 4.004], [3.642, 9.852, 2.779], [10.092, 6.475, 2.858]]}}, "structure_relaxed_by_dft": {"cubic_cell_side_angstrom": 13.396, "positions_angstrom": {"As": [[2.408, 3.498, 4.534], [5.396, 10.221, 10.705], [1.839, 1.947, 1.171], [11.522, 9.498, 11.392], [12.494, 13.032, 2.918], [11.349, 9.835, 1.562], [5.481, 4.324, 3.166], [2.058, 7.187, 4.33], [10.915, 4.049, 6.521], [5.207, 3.757, 6.541], [10.902, 3.752, 11.521], [5.211, 9.851, 6.201], [12.587, 4.4, 13.314], [11.897, 0.386, 5.284], [2.064, 9.589, 8.217], [4.683, 2.387, 4.517], [2.294, 4.962, 12.014], [4.369, 3.123, 9.918], [10.06, 11.482, 11.196], [0.645, 1.086, 8.105], [1.862, 8.597, 11.606], [4.195, 12.834, 1.886], [7.9, 11.115, 8.112], [11.376, 12.257, 9.122]], "Ga": [[8.746, 2.551, 8.252], [8.353, 11.945, 1.223], [8.625, 4.531, 1.29], [7.054, 4.564, 11.102], [5.135, 7.847, 9.913], [8.236, 1.498, 12.612]], "Se": [[12.804, 10.61, 13.169], [10.347, 7.373, 5.0], [3.967, 8.186, 7.616], [7.218, 11.918, 3.373], [1.144, 7.739, 9.426], [13.189, 0.074, 10.153], [7.34, 2.58, 1.147], [6.642, 6.136, 9.345], [10.617, 4.315, 2.639], [11.673, 7.449, 1.348], [2.238, 13.122, 0.442], [7.975, 6.672, 2.253], [0.322, 12.735, 6.441], [12.433, 5.678, 7.572], [10.27, 12.01, 5.521], [3.0, 0.392, 8.238], [5.037, 8.542, 4.142], [7.341, 1.177, 6.839], [7.419, 9.139, 6.729], [0.472, 8.697, 5.871], [6.449, 5.278, 5.125], [8.403, 1.87, 4.84], [2.911, 4.704, 6.526], [3.113, 5.076, 2.771], [2.323, 4.413, 9.718], [3.141, 11.904, 3.908], [1.855, 8.608, 2.342], [0.013, 1.819, 2.753], [11.114, 2.2, 8.071], [3.806, 7.224, 11.947], [4.622, 10.631, 1.006], [0.153, 5.75, 3.952], [8.582, 9.887, 10.044], [9.194, 9.819, 0.536], [12.467, 10.113, 9.237], [4.996, 3.746, 12.185], [2.971, 10.611, 10.504], [5.622, 11.629, 8.765], [7.138, 12.795, 12.772], [10.621, 1.585, 12.466], [7.485, 2.283, 10.33], [8.879, 4.818, 7.513], [0.723, 2.651, 12.494], [3.47, 0.936, 10.465], [9.117, 5.29, 12.353], [0.108, 6.141, 11.848], [10.164, 0.234, 2.159]], "Si": [[12.509, 6.871, 5.657], [8.93, 13.168, 4.096], [3.627, 9.898, 2.937], [10.169, 6.535, 2.851]]}}, "run_times": ["a learned potential's quench at 0.5 K/ps in LAMMPS, 4 melts to a run, 4 runs (400 atoms): 5,657 to 5,842 s each on 4 vCPUs (AMD EPYC).", "a learned potential's quench of 6 small cells in LAMMPS (81 atoms): 208 s on 4 vCPUs (AMD EPYC).", "r²SCAN-D3 relaxation, 6 runs (81 atoms): 57 to 414 s each on 16 vCPUs (AMD EPYC, Intel Xeon).", "r²SCAN-D3 single point, 6 runs (81 atoms): 9 to 54 s each on 16 vCPUs (AMD EPYC, Intel Xeon).", "HSE06 single point, 6 runs (81 atoms): 29 to 88 s each on 16 vCPUs (AMD EPYC, Intel Xeon)."]}